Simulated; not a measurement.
{"property": "how strain changes a point defect's energies", "host": "fluorite-type CaF2", "formula": "CaF2", "defect": "an interstitial F", "symbol": "F_i", "method": "Plane-wave PAW DFT, in a supercell of 120 sites with one k-point away from Γ, Gaussian smearing of 0.01 eV and no symmetry, at 0 K and without vibrations, dispersion or spin–orbit coupling. Each charge starts from its own lowest site, structure and spin, which a search of many sites, rebonded shapes and random moves had found in r²SCAN and HSE06, without strain and with an older build. HSE06 relaxed the atoms to 0.005 eV/Å without strain, and to 0.01 at each strain of the series. DD-r²SCAN and r²SCAN each moved the atoms again, without strain. Each method has its own lattice and elastic constants, and its cutoff's middle is 510 eV in HSE06, 570 eV in DD-r²SCAN and 570 eV in r²SCAN. DD-r²SCAN is a dielectric-dependent global hybrid on r²SCAN, whose 45.6% of exact exchange is the inverse of r²SCAN's optical permittivity. G₀W₀ gives only the slope of the host's gap, on r²SCAN's orbitals and lattice and among 4×4×4 k-points. Each relaxed cell was searched for lower electronic states, with an open shell's net spin held. A strained one starts from the unstrained structure and magnetic order, so another form may come lower under strain. Dipoles come from the stress less the perfect supercell's, averaged over the defect's own symmetry. Charged formation energies have Kumagai and Oba's correction, with r²SCAN's static permittivity and its slope in the strain. Their dipoles take the band edge's own slope, in place of the program's estimated offset.", "known_error": "Against measurements, and as a share of their mean size, HSE06 missed the volumes of 12 dopants in Si, Ge, GaAs and diamond by 20% on average, the pressure shifts of 16 levels in Si, Ge, GaAs and InP by 19%, and the traceless dipoles of 6 defects in Si and diamond by 26%, with every clear sign right. Most of those levels' shifts are largely the band's own. No other host was checked, and so no oxide or nitride.", "definitions": "Strain and stress are positive in tension. The conventional cell's a lies along x and its b in the plane of x and y, and tensors are listed as xx, yy, zz, yz, xz and xy. The elastic dipole is minus the formation energy's slope in the strain, with the atoms' chemical potentials fixed. The relaxation volume is that energy's slope in the pressure, where 1 Å³ is 6.24 meV/GPa. It's the crystal's change of volume at a fixed number of sites. An atom's listed neighbours are only its nearest, and may leave out bonds that are over about a tenth longer. A charged defect's values depend on where its electrons go, and have the Fermi level tied to the valence band's top unless they name the conduction band. Where a strain splits either edge, dipoles and slopes take its mean, while the series takes the highest valence state and the lowest conduction one. Under biaxial strain the crystal is a film on the named plane with a free face, and under uniaxial stress a bar along the named direction with free sides, both by linear elasticity. Slopes are for the printed orientation under each equivalent plane or direction. The series takes at each sign the one that lowers the energy most, as if the defect could turn. Each charge is oriented and turned by itself, so the difference of two charges' printed slopes needn't be a level's.", "notes": ["By the search it can also take the charge +1, at which it wasn't strained.", "All the methods share a supercell and k-point that needn't have the host's symmetry. Where an unpaired electron has nearly equal orbitals to choose from, that can pick one or turn the dipole."], "host_crystal": {"space_group": "Fm-3m", "a_b_c_Å": {"HSE06": [5.468, 5.468, 5.468], "DD-r²SCAN": [5.404, 5.404, 5.404], "r²SCAN": [5.438, 5.438, 5.438]}, "volume_per_atom_Å3": {"HSE06": 13.62, "DD-r²SCAN": 13.15, "r²SCAN": 13.4}, "bulk_modulus_GPa": {"HSE06": 83, "DD-r²SCAN": 95, "r²SCAN": 89}, "elastic_constants_in_HSE06_GPa": {"C11": 165, "C12": 43, "C44": 32}, "band_gap_eV": {"HSE06": 9.34, "DD-r²SCAN": 12.89, "r²SCAN": 8.03}, "gap_under_pressure_meV_per_GPa": {"HSE06": 76.0, "DD-r²SCAN": 70.9, "r²SCAN": 67.1, "G₀W₀": 65.9}, "dipole_to_add_per_unit_charge_for_the_conduction_band_in_HSE06_eV": [6.3, 6.3, 6.3, 0.0, 0.0, 0.0]}, "states": [{"charge": 0, "net_spin_μB": 1, "structure_in_HSE06": {"point_group_within_0.04_Å": "3m", "in_words": "One F lies between the sites, with 1 F at 1.93 Å and 3 Ca at 2.57 Å. The largest moments, in μB, are 0.62 on F and 0.33 on F.", "nearest_atoms_Å": ["F 0.00 0.00 0.00", "F -1.11 1.11 -1.11", "Ca 0.27 -0.27 -2.54", "Ca -2.54 -0.27 0.27", "Ca 0.27 2.54 0.27"]}, "Bader_charges_and_volumes_in_HSE06": "F -0.32 e and 10.3 Å³; the perfect host's Ca +1.71 e and 11.4 Å³; the perfect host's F -0.86 e and 14.6 Å³", "elastic_dipole_eV": {"HSE06": [3.9, 3.9, 3.9, 0.9, -0.9, 0.9], "DD-r²SCAN": [3.6, 3.6, 3.6, 1.3, -1.3, 1.3], "r²SCAN": [3.5, 3.5, 3.5, 1.1, -1.1, 1.1]}, "relaxation_volume_Å3": {"HSE06": 7.5, "DD-r²SCAN": 6.0, "r²SCAN": 6.3}, "slopes_of_the_formation_energy": {"meV_per_%_of_biaxial_strain": {"(0 0 1), (0 1 0), (1 0 0)": {"HSE06": -58, "DD-r²SCAN": -51, "r²SCAN": -50}}, "meV_per_%_of_strain_under_uniaxial_stress": {"[1 1 0], [1 0 -1], [0 1 1]": {"HSE06": -29, "DD-r²SCAN": -34, "r²SCAN": -30}, "[1 -1 0], [1 0 1], [0 1 -1]": {"HSE06": -1, "DD-r²SCAN": 5, "r²SCAN": 3}}}}, {"charge": -1, "net_spin_μB": 0, "structure_in_HSE06": {"point_group_within_0.1_Å": "m-3m", "in_words": "One F lies between the sites, with 8 F at 2.52 Å and 6 Ca at 2.60 Å.", "nearest_atoms_Å": ["F 0.00 0.00 0.00", "F 1.46 -1.46 -1.46", "F -1.46 -1.46 1.46", "F 1.46 1.46 -1.46", "F 1.46 -1.46 1.46", "F -1.46 1.46 1.46", "F -1.46 1.46 -1.46", "F -1.46 -1.46 -1.46", "F 1.46 1.46 1.46", "Ca 0.00 0.00 -2.60", "Ca 2.60 0.00 0.00", "Ca 0.00 2.60 0.00", "Ca 0.00 -2.60 0.00", "Ca -2.60 0.00 0.00", "Ca 0.00 0.00 2.60"]}, "Bader_charges_and_volumes_in_HSE06": "F -0.86 e and 11.3 Å³", "elastic_dipole_eV": {"HSE06": [4.8, 4.8, 4.8, 0.0, 0.0, 0.0], "DD-r²SCAN": [4.8, 4.8, 4.8, 0.0, 0.0, 0.0], "r²SCAN": [4.7, 4.7, 4.7, 0.0, 0.0, 0.0]}, "relaxation_volume_Å3": {"HSE06": 9.3, "DD-r²SCAN": 8.1, "r²SCAN": 8.5}, "relaxation_volume_with_the_Fermi_level_at_the_conduction_band_Å3": {"HSE06": -2.9, "DD-r²SCAN": -3.2, "r²SCAN": -2.3}, "slopes_of_the_formation_energy": {"meV_per_%_of_biaxial_strain": {"(0 0 1), (0 1 0), (1 0 0)": {"HSE06": -71, "DD-r²SCAN": -69, "r²SCAN": -68}}, "meV_per_%_of_strain_under_uniaxial_stress": {"[1 1 0], [1 -1 0], [1 0 -1], [0 1 1], [1 0 1], [0 1 -1]": {"HSE06": -18, "DD-r²SCAN": -19, "r²SCAN": -18}}}}], "levels": [{"transition": "(0/-1)", "above_the_valence_band_eV": {"HSE06": 1.97, "DD-r²SCAN": 4.17, "r²SCAN": 1.02}, "growth_of_its_distance_from_the_valence_band_meV_per_GPa": {"HSE06": 11, "DD-r²SCAN": 13, "r²SCAN": 13}, "growth_of_its_distance_from_the_conduction_band_meV_per_GPa": {"HSE06": 65, "DD-r²SCAN": 58, "r²SCAN": 54}}], "agreement_of_the_methods": "Each of the defect's volumes and slopes has 3 methods. Of the 9 that aren't close to zero, they agree on every sign, and their range is a median 15% of the largest size. They agree on the order of the charges' volumes.", "series_in_HSE06": {"hydrostatic_pressure": {"volume_change_%": [-1.5, 0.0, 1.5], "pressure_GPa": [1.3, 0.0, -1.21], "band_gap_eV": [9.437, 9.341, 9.246], "charge_0": {"change_in_formation_energy_meV": [60, 0, -58], "mean_distance_from_F_to_its_1_nearest_F_Å": [1.931, 1.929, 1.927]}, "charge_-1": {"change_in_formation_energy_meV": [76, 0, -74], "mean_distance_from_F_to_its_8_nearest_F_Å": [2.511, 2.524, 2.536]}, "(0/-1)_above_the_valence_band_eV": [1.99, 1.974, 1.958]}, "biaxial_strain_on_(0 0 1)_unless_another_is_named": {"strain_%": [-2.0, -1.0, 0.0, 1.0, 2.0], "stress_GPa": [-3.94, -1.91, 0.0, 1.8, 3.49], "volume_change_per_unit_strain": 1.48, "band_gap_eV": [9.45, 9.402, 9.341, 9.188, 9.03], "rise_of_the_valence_top_beyond_its_mean_slope_meV": [63, 29, 0, 56, 113], "charge_0": {"change_in_formation_energy_meV": [112, 57, 0, -59, -120], "mean_distance_from_F_to_its_1_nearest_F_Å": [1.936, 1.932, 1.929, 1.927, 1.925]}, "charge_-1": {"change_in_formation_energy_meV": [69, 39, 0, -131, -269], "mean_distance_from_F_to_its_8_nearest_F_Å": [2.501, 2.512, 2.524, 2.536, 2.549]}, "(0/-1)_above_the_valence_band_eV": [1.932, 1.957, 1.974, 1.903, 1.826]}, "uniaxial_stress_along_[1 1 0]_unless_another_is_named": {"strain_%": [-1.0, 0.0, 1.0], "stress_GPa": [-0.98, 0.0, 0.94], "volume_change_per_unit_strain": 0.38, "band_gap_eV": [9.358, 9.341, 9.302], "rise_of_the_valence_top_beyond_its_mean_slope_meV": [7, 0, 14], "charge_0": {"direction": ["[1 -1 0]", null, "[1 1 0]"], "change_in_formation_energy_meV": [2, 0, -28], "mean_distance_from_F_to_its_1_nearest_F_Å": [1.93, 1.929, 1.929]}, "charge_-1": {"change_in_formation_energy_meV": [13, 0, -33], "mean_distance_from_F_to_its_8_nearest_F_Å": [2.521, 2.524, 2.527]}, "(0/-1)_above_the_valence_band_eV": [1.986, 1.974, 1.969]}}, "run_times": ["HSE06 relaxation and search for lower states of the perfect supercell, in the DFT code (120 atoms): 22 s on one H200.", "HSE06 relaxation and search for lower states, in the DFT code, 2 runs (121 atoms): 20 to 25 s each on one H200.", "HSE06 relaxations and searches for lower states under strain of the perfect supercell, in the DFT code, 4 runs (120 atoms): 34 to 56 s each on one H200.", "HSE06 relaxations and searches for lower states under strain, in the DFT code (121 atoms): 138 s on one H100.", "HSE06 relaxations and searches for lower states under strain, in the DFT code (121 atoms): 121 s on one H200.", "DD-r²SCAN relaxation and search for lower states of the perfect supercell, in the DFT code (120 atoms): 37 s on one H200.", "DD-r²SCAN relaxation and search for lower states, in the DFT code, 2 runs (121 atoms): 31 to 47 s each on one H200.", "r²SCAN relaxation and search for lower states of the perfect supercell, in the DFT code (120 atoms): 142 s on 8 vCPUs (AMD EPYC).", "r²SCAN relaxation and search for lower states, in the DFT code, 2 runs (121 atoms): 126 to 200 s each on 8 vCPUs (AMD EPYC, Intel Xeon)."]}